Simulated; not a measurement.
{"property": "how strain changes a point defect's energies", "host": "germanium", "formula": "Ge", "defect": "an interstitial F", "symbol": "F_i", "method": "Plane-wave PAW DFT, in a supercell of 256 sites with one k-point away from Γ, Gaussian smearing of 0.01 eV and no symmetry, at 0 K and without vibrations, dispersion or spin–orbit coupling. Each charge starts from its own lowest site, structure and spin, which a search of many sites, rebonded shapes and random moves had found in r²SCAN and HSE06, without strain and with an older build. HSE06 relaxed the atoms to 0.005 eV/Å without strain, and to 0.01 at each strain of the series. DD-r²SCAN and r²SCAN each moved the atoms again, without strain. Each method has its own lattice and elastic constants, and its cutoff's middle is 510 eV in HSE06, 570 eV in DD-r²SCAN and 570 eV in r²SCAN. DD-r²SCAN is a dielectric-dependent global hybrid on r²SCAN, whose 5.8% of exact exchange is the inverse of r²SCAN's optical permittivity. Each relaxed cell was searched for lower electronic states. A strained one starts from the unstrained structure and magnetic order, so another form may come lower under strain. Dipoles come from the stress less the perfect supercell's, averaged over the defect's own symmetry. Charged formation energies have Kumagai and Oba's correction, with r²SCAN's static permittivity and its slope in the strain. Their dipoles take the band edge's own slope, in place of the program's estimated offset.", "known_error": "Against measurements, and as a share of their mean size, HSE06 missed the volumes of 12 dopants in Si, Ge, GaAs and diamond by 20% on average, the pressure shifts of 16 levels in Si, Ge, GaAs and InP by 19%, and the traceless dipoles of 6 defects in Si and diamond by 26%, with every clear sign right. Most of those levels' shifts are largely the band's own. No other host was checked, and so no oxide or nitride.", "definitions": "Strain and stress are positive in tension. The conventional cell's a lies along x and its b in the plane of x and y, and tensors are listed as xx, yy, zz, yz, xz and xy. The elastic dipole is minus the formation energy's slope in the strain, with the atoms' chemical potentials fixed. The relaxation volume is that energy's slope in the pressure, where 1 Å³ is 6.24 meV/GPa. It's the crystal's change of volume at a fixed number of sites. An atom's listed neighbours are only its nearest, and may leave out bonds that are over about a tenth longer. A charged defect's values depend on where its electrons go, and have the Fermi level tied to the valence band's top unless they name the conduction band. Where a strain splits either edge, dipoles and slopes take its mean, while the series takes the highest valence state and the lowest conduction one. Germanium's gap and conduction edge are taken at L, as in the real crystal, though a method can put Γ lower. Under biaxial strain the crystal is a film on the named plane with a free face, and under uniaxial stress a bar along the named direction with free sides, both by linear elasticity. Slopes are for the printed orientation under each equivalent plane or direction. The series takes at each sign the one that lowers the energy most, as if the defect could turn. Each charge is oriented and turned by itself, so the difference of two charges' printed slopes needn't be a level's.", "notes": ["In this host relaxation volumes, and the slopes that follow from them, depend on the supercell's size. In r²SCAN a larger supercell changed 9 of 13 tested states' relaxation volumes in this host by 12 to 36%."], "host_crystal": {"space_group": "Fd-3m", "a_b_c_Å": {"HSE06": [5.686, 5.686, 5.686], "DD-r²SCAN": [5.667, 5.667, 5.667], "r²SCAN": [5.676, 5.676, 5.676]}, "volume_per_atom_Å3": {"HSE06": 22.98, "DD-r²SCAN": 22.75, "r²SCAN": 22.86}, "bulk_modulus_GPa": {"HSE06": 72, "DD-r²SCAN": 74, "r²SCAN": 72}, "elastic_constants_in_HSE06_GPa": {"C11": 128, "C12": 44, "C44": 68}, "band_gap_eV": {"HSE06": 0.74, "DD-r²SCAN": 0.67, "r²SCAN": 0.43}, "gap_under_pressure_meV_per_GPa": {"HSE06": 51.2, "DD-r²SCAN": 48.4, "r²SCAN": 46.5}, "dipole_to_add_per_unit_charge_for_the_conduction_band_in_HSE06_eV": [3.7, 3.7, 3.7, 0.0, 0.0, 0.0]}, "states": [{"charge": 1, "net_spin_μB": 0, "structure_in_HSE06": {"point_group_within_0.04_Å": "1", "in_words": "One F lies between the sites, with 2 Ge at 1.90 Å. One Ge has 1 F at 1.90 Å and 3 Ge at 2.44 Å, and lies 0.65 Å from a site of Ge, which in the perfect crystal has 4 neighbours at a mean 2.46 Å. The host's other largest moves are Ge by 0.65 Å.", "nearest_atoms_Å": ["Ge 0.61 0.44 0.57", "F -0.61 -0.44 -0.57", "Ge -1.56 -1.72 -1.60", "Ge -1.17 1.61 1.75", "Ge 1.75 -1.38 1.71", "Ge 1.78 1.60 -1.22"]}, "Bader_charges_and_volumes_in_HSE06": "F -0.82 e and 14.3 Å³; Ge +0.41 e and 20.4 Å³", "elastic_dipole_eV": {"HSE06": [8.4, 8.3, 8.4, 3.8, 3.8, 3.8], "DD-r²SCAN": [8.4, 8.3, 8.5, 3.7, 3.7, 3.7], "r²SCAN": [8.2, 8.2, 8.4, 3.6, 3.6, 3.6]}, "relaxation_volume_Å3": {"HSE06": 18.6, "DD-r²SCAN": 18.2, "r²SCAN": 18.5}, "relaxation_volume_with_the_Fermi_level_at_the_conduction_band_Å3": {"HSE06": 26.8, "DD-r²SCAN": 26.0, "r²SCAN": 25.9}, "slopes_of_the_formation_energy": {"meV_per_%_of_biaxial_strain": {"(0 0 1), (1 0 0)": {"HSE06": -109, "DD-r²SCAN": -109, "r²SCAN": -107}, "(0 1 0)": {"HSE06": -110, "DD-r²SCAN": -110, "r²SCAN": -109}}, "meV_per_%_of_strain_under_uniaxial_stress": {"[1 1 0], [0 1 1], [1 0 1]": {"HSE06": -92, "DD-r²SCAN": -91, "r²SCAN": -89}, "[1 -1 0], [1 0 -1], [0 1 -1]": {"HSE06": -15, "DD-r²SCAN": -16, "r²SCAN": -16}}}}, {"charge": -1, "net_spin_μB": 0, "structure_in_HSE06": {"point_group_within_0.04_Å": "-43m", "in_words": "One F lies between the sites, with 4 Ge at 2.43 Å and 6 Ge at 2.87 Å.", "nearest_atoms_Å": ["F 0.00 0.00 0.00", "Ge 1.40 -1.40 -1.40", "Ge -1.40 1.40 -1.40", "Ge -1.40 -1.40 1.40", "Ge 1.40 1.40 1.40", "Ge 0.00 0.00 -2.87", "Ge 0.00 -2.87 0.00", "Ge 2.87 0.00 0.00", "Ge -2.87 0.00 0.00", "Ge 0.00 2.87 0.00", "Ge 0.00 0.00 2.87"]}, "Bader_charges_and_volumes_in_HSE06": "F -0.87 e and 11.4 Å³", "elastic_dipole_eV": {"HSE06": [2.8, 2.8, 2.8, 0.0, 0.0, 0.0], "DD-r²SCAN": [2.9, 2.9, 2.9, 0.0, 0.0, 0.0], "r²SCAN": [2.8, 2.8, 2.8, 0.0, 0.0, 0.0]}, "relaxation_volume_Å3": {"HSE06": 6.2, "DD-r²SCAN": 6.2, "r²SCAN": 6.2}, "relaxation_volume_with_the_Fermi_level_at_the_conduction_band_Å3": {"HSE06": -2.0, "DD-r²SCAN": -1.5, "r²SCAN": -1.2}, "slopes_of_the_formation_energy": {"meV_per_%_of_biaxial_strain": {"(0 0 1), (0 1 0), (1 0 0)": {"HSE06": -37, "DD-r²SCAN": -37, "r²SCAN": -36}}, "meV_per_%_of_strain_under_uniaxial_stress": {"[1 1 0], [1 -1 0], [1 0 -1], [0 1 1], [1 0 1], [0 1 -1]": {"HSE06": -18, "DD-r²SCAN": -18, "r²SCAN": -18}}}}], "levels": [{"transition": "(+1/-1)", "notes": ["In r²SCAN it lies outside the gap."], "above_the_valence_band_eV": {"HSE06": 0.15, "DD-r²SCAN": 0.04, "r²SCAN": -0.07}, "growth_of_its_distance_from_the_valence_band_meV_per_GPa": {"HSE06": -39, "DD-r²SCAN": -37, "r²SCAN": -38}, "growth_of_its_distance_from_the_conduction_band_meV_per_GPa": {"HSE06": 90, "DD-r²SCAN": 86, "r²SCAN": 85}}], "agreement_of_the_methods": "Each of the defect's volumes and slopes has 3 methods. Of the 12 that aren't close to zero, they agree on every sign, and their range is a median 3% of the largest size. They agree on the order of the charges' volumes.", "series_in_HSE06": {"hydrostatic_pressure": {"volume_change_%": [-1.5, 0.0, 1.5], "pressure_GPa": [1.12, 0.0, -1.04], "band_gap_eV": [0.796, 0.74, 0.686], "charge_+1": {"change_in_formation_energy_meV": [127, 0, -124], "the_same_at_the_conduction_band_meV": [183, 0, -178], "mean_distance_from_F_to_its_2_nearest_Ge_Å": [1.893, 1.895, 1.896]}, "charge_-1": {"change_in_formation_energy_meV": [43, 0, -40], "mean_distance_from_F_to_its_4_nearest_Ge_Å": [2.421, 2.429, 2.437]}, "(+1/-1)_above_the_valence_band_eV": [0.11, 0.152, 0.194]}, "biaxial_strain_on_(0 0 1)_unless_another_is_named": {"strain_%": [-2.0, -1.0, 0.0, 1.0, 2.0], "stress_GPa": [-3.05, -1.47, 0.0, 1.36, 2.62], "volume_change_per_unit_strain": 1.3, "band_gap_eV": [0.714, 0.735, 0.74, 0.598, 0.45], "rise_of_the_valence_top_beyond_its_mean_slope_meV": [102, 49, 0, 90, 178], "what_spin–orbit_coupling_would_add_to_that_rise_meV": [1, 1, 0, -35, -53], "charge_+1": {"plane": ["(0 0 1)", "(0 0 1)", null, "(0 1 0)", "(0 1 0)"], "change_in_formation_energy_meV": [314, 156, 0, -19, -41], "the_same_at_the_conduction_band_meV": [288, 151, 0, -161, -331], "mean_distance_from_F_to_its_2_nearest_Ge_Å": [1.894, 1.894, 1.895, 1.897, 1.9]}, "charge_-1": {"change_in_formation_energy_meV": [-25, -11, 0, -126, -246], "mean_distance_from_F_to_its_4_nearest_Ge_Å": [2.414, 2.421, 2.429, 2.437, 2.445]}, "(+1/-1)_above_the_valence_band_eV": [-0.017, 0.069, 0.152, 0.099, 0.05], "notes": ["At -2%, (+1/-1) lies in the valence band, so the charge +1 isn't stable in the gap there, though the supercell holds it."]}, "uniaxial_stress_along_[1 1 0]_unless_another_is_named": {"strain_%": [-1.0, 0.0, 1.0], "stress_GPa": [-1.42, 0.0, 1.35], "volume_change_per_unit_strain": 0.64, "band_gap_eV": [0.639, 0.74, 0.615], "rise_of_the_valence_top_beyond_its_mean_slope_meV": [68, 0, 43], "what_spin–orbit_coupling_would_add_to_that_rise_meV": [-26, 0, -11], "charge_+1": {"direction": ["[1 -1 0]", null, "[0 1 1]"], "change_in_formation_energy_meV": [82, 0, -49], "the_same_at_the_conduction_band_meV": [-19, 0, -174], "mean_distance_from_F_to_its_2_nearest_Ge_Å": [1.895, 1.895, 1.897]}, "charge_-1": {"change_in_formation_energy_meV": [-51, 0, -61], "mean_distance_from_F_to_its_4_nearest_Ge_Å": [2.425, 2.429, 2.433]}, "(+1/-1)_above_the_valence_band_eV": [0.086, 0.152, 0.146]}}, "run_times": ["HSE06 relaxation and search for lower states of the perfect supercell, in the DFT code (256 atoms): 115 s on one H200.", "HSE06 relaxation and search for lower states, in the DFT code, 2 runs (257 atoms): 135 to 143 s each on one H100.", "HSE06 relaxations and searches for lower states under strain of the perfect supercell, in the DFT code, 3 runs (256 atoms): 223 to 445 s each on one H100.", "HSE06 relaxations and searches for lower states under strain of the perfect supercell, in the DFT code, 3 runs (256 atoms): 217 to 415 s each on one H200.", "HSE06 relaxations and searches for lower states under strain, in the DFT code, 2 runs (257 atoms): 983 to 986 s each on one H200.", "DD-r²SCAN relaxation and search for lower states of the perfect supercell, in the DFT code (256 atoms): 132 s on one H200.", "DD-r²SCAN relaxation and search for lower states, in the DFT code, 2 runs (257 atoms): 150 to 153 s each on one H200.", "r²SCAN relaxation and search for lower states of the perfect supercell, in the DFT code (256 atoms): 295 s on 32 vCPUs (AMD EPYC).", "r²SCAN relaxation and search for lower states, in the DFT code, 2 runs (257 atoms): 341 to 392 s each on 32 vCPUs (AMD EPYC)."]}